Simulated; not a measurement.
{"material": "Cmcm KCuO₂(010) on C2/c SrAl₄O₇(100)", "family": "junctions of semiconductors and insulators", "design": {"substrate": "SrAl4O7", "film": "KCuO2", "fit": 1}, "method": "One abrupt interface between two stoichiometric slabs in vacuum, at 0 K, with the film strained to the substrate. Indices are on the axes of each space group's standard setting. Each crystal was relaxed beforehand in r²SCAN+rVV10 in VASP. The learned potential PET-MAD ranked its faces and endings, and with D3 chose the arrangement, and but for magnetic metals and some other magnets set the film's thinning and inner displacements and each slab's far face, which DFT holds as they are. r²SCAN+rVV10 in our DFT code (PAW, 480 eV, dipole correction) relaxed up to 6 Å on each side of the interface, and the same atoms of each slab alone, for up to three pairs of endings. The values are those of the pair with the highest work of separation less the cost of its two cuts, which is the potential's less what the bare slabs gain in DFT. Band edges are those of the unstrained bulk crystals in HSE06, plus any spin–orbit shift from r²SCAN in VASP, lined up by the atoms' potentials in each slab's middle, and followed to the interface along any field there.", "check_against_measurements": {"summary": "The valence offsets were compared with published measurements on 103 pairs, whatever face was measured, and the conduction offsets on 40, many of them derived from measured gaps. They were 0.91 and 0.93 eV off (root mean square). Half of the valence offsets were within 0.38 eV, but 19 missed by over 1 eV, and the worst by 3.9 eV. Sorted afterwards, those with a face that is said to be made neutral by a partly filled plane, or with a warning of a field, did no better than predicting no change, and those with a gap of over 6 eV were about 1.2 eV off. The work and the dipole are unchecked. About a fifth of the library was added after this comparison: most of its magnets, ordered alloys and semimetals, every crystal of over 24 atoms, and those with Pr, Nd or a noble gas.", "properties": {"valence offset": {"bar": "missed, with a mean error in a change of 0.92 eV, against a bar of 0.35 and 1.76 for predicting no change", "least_change_taken_as_resolved": "0.95 eV"}, "conduction offset": {"bar": "missed, with a mean error in a change of 0.70 eV, against a bar of 0.35 and 1.42 for predicting no change", "least_change_taken_as_resolved": "0.95 eV"}}}, "known_limit": "Our DFT code often warns that a k-mesh, which is shifted off Γ, lacks the crystal's symmetry. For 107 bulk crystals with that warning, the HSE06 gaps were within 0.1 eV of VASP's. Its effect on the slabs is untested.", "warnings": ["Nothing tests how far the two crystals would react in time, or whether this interface could be grown. Other faces, endings or oxygen contents can give very different values."], "caution": "Some of these results are doubtful; see the notes after them.", "substrate": {"formula": "SrAl4O7", "space_group": "C2/c", "lattice_lengths_A": [13.008, 9.011, 5.534], "face": "(100)", "cells_in_the_ending": 1, "outer_planes_before_relaxing": "SrO, Al₂O₄ at 1.5 Å, Al₂O₂ at 2.2 Å (the cut goes through a plane of Sr₂O₂, and leaves it partly filled, with SrO)", "on_the_relaxed_bare_face": "each element's outermost atom lies at a depth of 0.0 Å for O, 0.3 Å for Sr and 1.1 Å for Al", "hse06_gap_eV": 5.59, "r2scan_rvv10_gap_without_spin_orbit_coupling_eV": 4.42, "spin_orbit_coupling_included": true, "bare_ionisation_energy_eV": 6.32, "bare_electron_affinity_eV": 0.73}, "film": {"formula": "KCuO2", "space_group": "Cmcm", "lattice_lengths_A": [4.301, 11.591, 5.406], "face": "(010)", "cells_in_the_ending": 1, "outer_planes_before_relaxing": "K, O₂ at 1.1 Å, Cu₂ at 2.3 Å", "on_the_relaxed_bare_face": "each element's outermost atom lies at a depth of 0.0 Å for K, 0.8 Å for O and 2.0 Å for Cu", "note": "The lattice lengths are the unstrained crystal's, and the bare levels the strained film's.", "hse06_gap_eV": 2.94, "r2scan_rvv10_gap_without_spin_orbit_coupling_eV": 1.23, "spin_orbit_coupling_included": true, "bare_ionisation_energy_eV": 4.6, "bare_electron_affinity_eV": 1.66}, "fit": "2 cells of KCuO₂(010) on 1 of SrAl₄O₇(100), with [001] along [001], in 49.9 Å² and 136 atoms; the film is strained by +4.8% and +2.4% in the plane and −2.1% along its normal", "values": {"valence_offset_eV": 0.39, "conduction_offset_eV": -2.26, "work_of_separation_J_per_m2": 0.81, "shortest_distance_across_A": 2.51, "interface_dipole_eV": -1.33, "alignment": "straddling (type I), with the lower conduction edge in KCuO₂ and the higher valence edge in KCuO₂"}, "standard_errors": {}, "definitions": {"valence_offset_eV": "The film's valence edge less the substrate's.", "conduction_offset_eV": "The film's conduction edge less the substrate's.", "work_of_separation_J_per_m2": "The energy to part the interface into two relaxed slabs, with the film still strained.", "shortest_distance_across_A": "The shortest distance between an atom of the substrate and one of the film.", "interface_dipole_eV": "How far joining raises the film's levels against the substrate's, from where a common vacuum level puts them."}, "search": ["the learned potential PET-MAD, with D3's dispersion, relaxed 32 placings, and has a work of separation of 0.91 J/m² for this one", "SrAl₄O₇ ends, before relaxing and in one cell of its face, in SrO, Al₂O₄ at 1.5 Å, Al₂O₂ at 2.2 Å (the cut goes through a plane of Sr₂O₂, and leaves it partly filled, with SrO)", "KCuO₂ ends, before relaxing and in one cell of its face, in K, O₂ at 1.1 Å, Cu₂ at 2.3 Å"], "other_endings": [], "bonding": "shortest distance across 2.51 Å (O–Sr, the film's atom first); contacts within 1.17 times their covalent radii and 0.7 Å of both atoms' shortest: O–Sr 4.0 per nm² at 2.51–2.54 Å, K–O 8.0 per nm² at 2.61–2.86 Å, K–Al 2.0 per nm² at 3.30 Å", "structure": {"cell_A": [[5.534, 0.0, 0.0], [0.0, 9.011, 0.0], [0.0, 0.0, 53.76]], "symbols": "Sr O O O Al Al O O Al Al O O O O Al Al O O Al Al O O Sr Sr O O O O Al Al O O Al Al O O O O Al Al O O Al Al O O Sr Sr O O O O Al Al O O Al Al O O O O Al Al O O Al Al O O Sr O K O O Cu Cu O O K K O O Cu Cu O O K K O O Cu Cu O O K K O O Cu Cu O O K K O O Cu Cu O O K K O O Cu Cu O O K K O O Cu Cu O O K K O O Cu Cu O O K", "substrate_atoms": 72, "positions_from_the_learned_potential_A": [[4.38, 6.59, 6.86], [3.36, 8.81, 6.57], [0.37, 4.99, 7.69], [3.28, 4.5, 7.53], [2.05, 8.6, 7.82], [4.4, 0.75, 7.67], [2.35, 6.95, 8.17], [5.16, 2.24, 7.53], [1.94, 5.26, 8.31], [4.73, 3.77, 8.15], [0.23, 8.62, 8.28], [2.95, 0.81, 8.74], [1.82, 4.8, 10.02], [4.58, 3.91, 9.98], [0.21, 8.2, 10.17], [2.98, 0.79, 10.47], [5.22, 6.61, 10.64], [2.55, 2.28, 11.18], [0.23, 4.98, 10.83], [3.04, 3.9, 10.92], [1.74, 8.63, 10.89], [4.57, 0.25, 10.92], [0.55, 1.71, 12.41], [3.32, 7.3, 12.41], [0.55, 4.28, 12.41], [3.32, 4.73, 12.41], [2.1, 0.35, 13.89], [4.87, 8.66, 13.89], [3.67, 3.97, 13.93], [0.91, 5.04, 13.93], [4.22, 2.34, 13.97], [1.45, 6.68, 13.97], [3.67, 0.78, 14.51], [0.91, 8.23, 14.51], [2.08, 4.0, 14.78], [4.85, 5.01, 14.78], [3.58, 0.5, 16.28], [0.81, 8.51, 16.28], [1.99, 3.72, 16.55], [4.76, 5.29, 16.55], [1.45, 2.17, 17.09], [4.22, 6.84, 17.09], [1.99, 0.54, 17.14], [4.76, 8.47, 17.14], [3.56, 4.16, 17.17], [0.8, 4.86, 17.17], [2.35, 6.22, 18.66], [5.12, 2.79, 18.66], [2.35, 8.78, 18.66], [5.12, 0.23, 18.66], [3.88, 4.89, 20.19], [1.06, 4.24, 20.11], [5.48, 8.53, 20.22], [2.66, 0.6, 20.15], [0.44, 6.88, 20.37], [3.12, 2.22, 19.88], [5.44, 5.31, 20.89], [2.64, 3.7, 20.57], [3.91, 8.74, 21.05], [1.13, 0.57, 21.1], [5.34, 4.83, 22.74], [2.61, 3.7, 22.3], [3.8, 8.26, 22.76], [1.02, 0.72, 22.93], [3.26, 6.63, 22.91], [0.51, 2.23, 23.59], [3.52, 4.97, 23.14], [1.19, 3.77, 23.4], [5.38, 8.51, 23.43], [2.53, 0.14, 23.57], [1.45, 7.11, 24.7], [2.28, 4.72, 24.48], [1.4, 2.78, 47.19], [2.75, 0.52, 46.37], [0.05, 0.52, 46.37], [4.17, 5.04, 45.21], [1.4, 0.53, 45.13], [2.82, 0.54, 43.97], [5.52, 0.54, 43.97], [4.17, 2.79, 42.95], [1.4, 0.54, 41.75], [2.76, 2.78, 40.71], [0.05, 2.8, 40.71], [4.17, 2.79, 39.54], [1.4, 2.79, 39.48], [2.81, 2.81, 38.3], [5.53, 2.79, 38.31], [4.17, 0.54, 37.27], [1.4, 2.79, 36.07], [2.76, 0.52, 35.04], [0.05, 0.54, 35.04], [4.17, 5.05, 33.86], [1.4, 0.54, 33.8], [2.81, 0.55, 32.63], [5.53, 0.53, 32.63], [4.17, 2.79, 31.59], [1.41, 0.49, 30.42], [2.74, 2.72, 29.49], [0.06, 2.74, 29.49], [4.17, 2.6, 28.35], [1.4, 2.67, 28.26], [2.81, 2.54, 27.13], [5.52, 2.66, 27.12], [3.96, 4.83, 26.5], [1.4, 7.29, 47.19], [2.75, 5.03, 46.37], [0.05, 5.03, 46.37], [4.17, 0.54, 45.21], [1.4, 5.04, 45.13], [2.82, 5.04, 43.97], [5.52, 5.04, 43.97], [4.17, 7.29, 42.95], [1.4, 5.04, 41.75], [2.76, 7.28, 40.71], [0.05, 7.3, 40.71], [4.17, 7.3, 39.54], [1.4, 7.3, 39.48], [2.81, 7.31, 38.3], [5.53, 7.29, 38.31], [4.17, 5.05, 37.27], [1.4, 7.3, 36.07], [2.76, 5.03, 35.04], [0.05, 5.05, 35.04], [4.17, 0.54, 33.86], [1.4, 5.05, 33.8], [2.81, 5.06, 32.63], [5.53, 5.04, 32.63], [4.17, 7.3, 31.59], [1.39, 5.05, 30.37], [2.79, 7.37, 29.21], [0.04, 7.36, 29.21], [4.18, 7.42, 28.01], [1.41, 7.36, 27.99], [2.8, 7.37, 26.79], [0.02, 7.3, 26.78], [4.25, 1.04, 25.49]], "relaxed_positions_A": [[4.38, 6.59, 6.86], [3.36, 8.81, 6.57], [0.37, 4.99, 7.69], [3.28, 4.5, 7.53], [2.05, 8.6, 7.82], [4.4, 0.75, 7.67], [2.35, 6.95, 8.17], [5.16, 2.24, 7.53], [1.94, 5.26, 8.31], [4.73, 3.77, 8.15], [0.23, 8.62, 8.28], [2.95, 0.81, 8.74], [1.82, 4.8, 10.02], [4.58, 3.91, 9.98], [0.21, 8.2, 10.17], [2.98, 0.79, 10.47], [5.22, 6.61, 10.64], [2.55, 2.28, 11.18], [0.23, 4.98, 10.83], [3.04, 3.9, 10.92], [1.74, 8.63, 10.89], [4.57, 0.25, 10.92], [0.55, 1.71, 12.41], [3.32, 7.3, 12.41], [0.55, 4.28, 12.41], [3.32, 4.73, 12.41], [2.1, 0.35, 13.89], [4.87, 8.66, 13.89], [3.67, 3.97, 13.93], [0.91, 5.04, 13.93], [4.22, 2.34, 13.97], [1.45, 6.68, 13.97], [3.67, 0.78, 14.51], [0.91, 8.23, 14.51], [2.08, 4.0, 14.78], [4.85, 5.01, 14.78], [3.58, 0.5, 16.28], [0.81, 8.51, 16.28], [1.99, 3.72, 16.55], [4.76, 5.29, 16.55], [1.45, 2.17, 17.09], [4.22, 6.84, 17.09], [1.99, 0.54, 17.14], [4.76, 8.47, 17.14], [3.56, 4.16, 17.17], [0.8, 4.86, 17.17], [2.35, 6.22, 18.66], [5.12, 2.79, 18.66], [2.35, 8.78, 18.66], [5.12, 0.23, 18.66], [3.87, 4.9, 20.21], [1.05, 4.24, 20.11], [5.48, 8.54, 20.22], [2.67, 0.59, 20.15], [0.44, 6.88, 20.37], [3.13, 2.22, 19.89], [5.43, 5.32, 20.88], [2.64, 3.7, 20.57], [3.91, 8.74, 21.06], [1.14, 0.57, 21.1], [5.32, 4.83, 22.73], [2.59, 3.7, 22.3], [3.8, 8.27, 22.77], [1.02, 0.72, 22.93], [3.26, 6.64, 22.93], [0.5, 2.23, 23.59], [3.51, 4.97, 23.13], [1.17, 3.78, 23.4], [5.38, 8.52, 23.44], [2.54, 0.15, 23.58], [1.46, 7.12, 24.71], [2.26, 4.73, 24.47], [1.4, 2.78, 47.21], [2.75, 0.52, 46.39], [0.05, 0.52, 46.39], [4.17, 5.04, 45.23], [1.4, 0.53, 45.15], [2.82, 0.53, 43.99], [5.52, 0.53, 43.99], [4.18, 2.78, 42.97], [1.4, 0.53, 41.77], [2.76, 2.77, 40.73], [0.05, 2.79, 40.73], [4.17, 2.79, 39.56], [1.41, 2.79, 39.5], [2.82, 2.8, 38.32], [5.53, 2.78, 38.32], [4.17, 0.54, 37.29], [1.4, 2.79, 36.09], [2.76, 0.52, 35.06], [0.05, 0.54, 35.06], [4.17, 5.04, 33.88], [1.41, 0.54, 33.82], [2.82, 0.55, 32.65], [5.53, 0.53, 32.65], [4.17, 2.79, 31.61], [1.4, 0.5, 30.43], [2.74, 2.71, 29.51], [0.06, 2.74, 29.51], [4.17, 2.63, 28.36], [1.4, 2.68, 28.27], [2.82, 2.59, 27.13], [5.52, 2.69, 27.12], [3.99, 4.82, 26.42], [1.4, 7.28, 47.21], [2.75, 5.02, 46.39], [0.05, 5.02, 46.39], [4.17, 0.53, 45.23], [1.4, 5.03, 45.15], [2.82, 5.04, 43.99], [5.52, 5.04, 43.99], [4.18, 7.29, 42.97], [1.4, 5.04, 41.77], [2.76, 7.28, 40.73], [0.05, 7.3, 40.73], [4.17, 7.3, 39.56], [1.41, 7.29, 39.5], [2.82, 7.31, 38.32], [5.53, 7.29, 38.32], [4.17, 5.04, 37.29], [1.4, 7.29, 36.09], [2.76, 5.02, 35.06], [0.05, 5.04, 35.06], [4.17, 0.54, 33.88], [1.41, 5.04, 33.82], [2.82, 5.05, 32.65], [5.53, 5.03, 32.65], [4.17, 7.3, 31.61], [1.4, 5.03, 30.38], [2.79, 7.37, 29.22], [0.04, 7.35, 29.22], [4.19, 7.39, 28.03], [1.42, 7.34, 28.01], [2.81, 7.32, 26.81], [0.02, 7.28, 26.81], [4.25, 1.07, 25.49]], "largest_force_eV_per_A": 0.06}, "notes_on_the_results": {"warnings": ["SrAl₄O₇'s bare levels, and so the dipole, are those of its partly filled plane, and may be far from a real surface's. So may the line-up, where the crystals hardly bond."]}, "run_times": ["structure search with the learned potential PET-MAD and D3 (136 atoms): 364 s on 16 vCPUs (AMD EPYC).", "r²SCAN+rVV10 potentials and edges of a bulk crystal in our DFT code, 2 runs (8 to 24 atoms): 5 to 6 s each on 16 vCPUs (AMD EPYC).", "HSE06 band edges of a bulk crystal in our DFT code, 2 runs (8 to 24 atoms): 12 to 15 s each on 16 vCPUs (AMD EPYC).", "r²SCAN+rVV10 relaxation of a slab in our DFT code, 3 runs (64 to 136 atoms): 62 to 229 s each on 16 vCPUs (AMD EPYC, Intel Xeon).", "r²SCAN+rVV10 single point of a slab in our DFT code, 3 runs (64 to 136 atoms): 51 to 169 s each on 16 vCPUs (AMD EPYC, Intel Xeon)."]}